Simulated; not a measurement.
{"property": "cleavage with guests", "host": "Mo", "host_structure": "bcc", "plane": "(1 0 0)", "guest": "Mg on Mo sites", "coverage": "2.52 per nm², which is 1 in 4 of the plane's own cells", "series": ["The cleavage of bcc Mo on (1 0 0), with guests on Mo sites, 1 in 4 cells", "The cleavage of bcc Mo on (1 0 0), with Mg on Mo sites"], "definition": "The guests lie in an ordered sheet at the cut. The work of separation is the energy to part the crystal at a cut, per unit area, and so is the sum of the two new faces' energies. The rigid one moves the two sides apart with no atom relaxed, and the traction is its slope with the opening. The relaxed work's change for each guest is the guest's energy on the new face less that in the crystal, which is the segregation energy in Rice and Wang's theory of embrittlement. A negative one weakens the crystal. The number of guests is fixed, as in a fast fracture, and every cell is neutral. The relaxed work takes them from their lowest form in the crystal to their lowest on a face, and the rigid one parts the crystal as it has relaxed around them. The rigid values are those of one cut. The cut one layer further along, or one that leaves the guests on the other half, can be weaker. Other defects of the same atoms in the crystal, such as an interstitial guest beside a vacancy, weren't searched, and may be lower. The z axis is the plane's normal, so a slab's upper face is (1 0 0).", "method": "r²SCAN in VASP 6.6.1 (a patched build), on 40 sites that are 15.8 Å thick, in a cell of 6.30 × 6.30 Å, with about 12.5 Å of vacuum once they're apart. The learned potential PET-MAD ranked the plane's cuts, of which r²SCAN's lowest was taken, and searched the clean faces for a reconstruction in this cell. It then relaxed the guest from the faces' outermost Mo sites, and from each sort of Mo site in the crystal, in 22 relaxations. r²SCAN relaxed the lowest forms, and every value and structure here is DFT's. In the crystal the plane's lattice and the cell's lean were held, and its height relaxed on the coarser mesh, so the traction at no opening isn't quite zero. The guest was given no moment of its own in its relaxations. In the guest's relaxations, the host's own atoms were given moments only on a face whose clean form has some. Proposed forms in which a layer peels off, or a whole dense plane of a clean face slides onto other sites, were left out, since in a metastable crystal they begin another phase. The slab's middle, with 8 of its atoms, was held as in the crystal. The rest was relaxed on 18 k-points, and the energy is on 49 k-points, with Methfessel–Paxton smearing of 0.16 eV and, where its faces differ, a dipole correction. A relaxation had that only if the slab has a gap and its two vacuum levels differ by over 1 eV. The closed cell has the same points in the plane, and its cut was opened by lengthening its third vector, with fewer points along that as it opens, which can move the curve's tail by up to 3% of the work. All values are from plane waves to 600 eV and the PAW datasets Mo_sv_GW and Mg. Stresses were corrected for the basis's Pulay stress. Moments, parallel on each face, were tried on any d elements among the atoms that lose bonds. A magnetic state is given if it's over 4 meV lower, so where moments are just setting in, a traction can be too high by a few per cent of the peak. PBEsol, RPBE and r²SCAN+rVV10 repeated the key energies, and the traction at r²SCAN's peak, as single points on its structures, strained to their own lattices, but for r²SCAN+rVV10, which is on r²SCAN's. The other functionals had the starting moments of r²SCAN's magnetic states, and tried no others. Bader's charges are from critic2. Neighbours are listed out to 3.33 Å, or to 1.22 times the nearest one's distance if that is more, and gaps are those on the k-mesh. There is no spin–orbit coupling, zero-point motion or temperature.", "known_errors": "On the cases calculated so far, the main method missed its check against published measurements, most of them taken from abstracts or at second hand: against solutes' measured enthalpies of segregation to elements' surfaces, the sign was right in 63 of 69. The size was off by 85% (0.33 eV) at the median of 30, and typically 1.7 times the measured one, and the order was right in 87% of the pairs whose measurements differ by over 30%. In a few tests, a finer k-mesh, a thicker slab or single points in a second code, our DFT code, moved a guest's change in the relaxed work by about 0.01 eV, or under 1% of its cell's work. A harder search of 9 random cases moved none by over 0.01 eV. Those forms are included, but a face, or a guest on a site, may have a lower one too. The changes in the rigid work and the traction depend far more on the guest's form, and on how it lies to the cut: with N in AlN, two equally low forms give the first as 0.0 and −1.0 eV. ", "doubts": ["Some of these results are doubtful; see the notes after them."], "change_in_the_relaxed_work_eV_per_guest": {"r2SCAN": -2.29, "PBEsol": -2.46, "RPBE": -2.18, "r2SCAN+rVV10": -2.42}, "agreement_on_that_change": "The methods agree on the sign. They span 0.28 eV, or 12% of their mean size.", "change_in_the_relaxed_work_percent": {"r2SCAN": -13.6, "PBEsol": -14.2, "RPBE": -14.5, "r2SCAN+rVV10": -13.0}, "change_in_the_rigid_work_eV_per_guest": {"r2SCAN": -2.39, "PBEsol": -2.29, "RPBE": -2.12, "r2SCAN+rVV10": -2.52}, "change_in_the_peak_traction_percent": {"r2SCAN": -10.8, "PBEsol": -10.4, "RPBE": -10.9, "r2SCAN+rVV10": -10.7}, "agreement_on_the_traction's_change": "The methods agree on the sign. They span 0.5 percentage points, or 5% of their mean size.", "relaxed_work_of_separation_J_per_m2": {"with_guests": {"r2SCAN": 5.88, "PBEsol": 6.08, "RPBE": 5.09, "r2SCAN+rVV10": 6.51}, "clean": {"r2SCAN": 6.81, "PBEsol": 7.08, "RPBE": 5.96, "r2SCAN+rVV10": 7.48}}, "peak_traction_GPa": {"with_guests": {"r2SCAN": 38.2, "PBEsol": 37.8, "RPBE": 33.1, "r2SCAN+rVV10": 39.8}, "clean": {"r2SCAN": 42.9, "PBEsol": 42.2, "RPBE": 37.1, "r2SCAN+rVV10": 44.6}}, "cut": {"bonds_broken_in_the_cell": "16 Mo–Mo of 2.73 Å, 8 Mo–Mo of 3.15 Å", "outermost_atoms": "4 Mo on both faces", "gap_between_its_atomic_planes_ang": 1.58}, "perfect_crystal_r2SCAN": {"space_group": "Im-3m (229)", "conventional_cell_to_which_the_indices_refer": {"a_ang": 3.151}, "atoms": [{"element": "Mo", "neighbours_ang": "8 Mo at 2.729, 6 Mo at 3.151", "bader_charge_e": 0.0}]}, "guest_in_the_crystal_r2SCAN": {"distance_from_the_cut's_middle_ang": 0.8, "neighbours_ang": "8 Mo at 2.773, 2 Mo at 3.119, 4 Mo at 3.151", "bader_charge_e": 1.51, "expansion_along_the_normal_on_the_coarser_mesh_ang": 0.02, "that_on_the_finer_mesh_estimated_from_its_remaining_stress_ang": -0.01, "starts_on_the_coarser_mesh": [{"start": "one of the search's", "ended": "as the one given"}], "structure": {"cell_ang": [[6.303, 0.0, 0.0], [0.0, 6.303, 0.0], [0.0, 0.0, 15.774]], "atoms_ang": ["Mo 1.552 -1.552 0.814", "Mo 3.151 -3.151 2.331", "Mo 4.726 -4.726 3.950", "Mo 6.303 -6.303 5.516", "Mo 7.878 -7.878 7.098", "Mo 9.454 -9.454 8.682", "Mo 11.029 -11.029 10.247", "Mo 12.606 -12.606 11.827", "Mo 14.157 -14.157 13.383", "Mo 1.552 1.552 0.814", "Mo 3.151 0.000 2.377", "Mo 4.726 -1.577 3.950", "Mo 6.303 -3.151 5.526", "Mo 7.878 -4.727 7.098", "Mo 9.454 -6.303 8.671", "Mo 11.029 -7.879 10.247", "Mo 12.606 -9.454 11.820", "Mo 14.157 -11.054 13.383", "Mo 15.757 -12.606 14.985", "Mo 4.751 -1.552 0.814", "Mo 6.303 -3.151 2.377", "Mo 7.879 -4.726 3.950", "Mo 9.454 -6.303 5.526", "Mo 11.030 -7.878 7.098", "Mo 12.606 -9.454 8.671", "Mo 14.182 -11.029 10.247", "Mo 15.757 -12.606 11.820", "Mo 17.357 -14.157 13.383", "Mo 18.908 -15.757 14.985", "Mo 4.751 1.552 0.814", "Mo 6.303 0.000 2.369", "Mo 7.879 -1.577 3.950", "Mo 9.454 -3.151 5.515", "Mo 11.030 -4.727 7.098", "Mo 12.606 -6.303 8.681", "Mo 14.182 -7.879 10.247", "Mo 15.757 -9.454 11.866", "Mo 17.357 -11.054 13.383", "Mo 18.908 -12.606 14.985", "Mg 15.757 -15.757 14.985"]}}, "guest_on_a_face_r2SCAN": {"face": "upper", "height_over_the_host's_outermost_atom_ang": 0.51, "neighbours_ang": "4 Mo at 2.912, 2 Mo at 3.188, 2 Mo at 3.201, 1 Mo at 3.434", "bader_charge_e": 1.26, "work_function_eV": {"upper_face": 3.67, "lower_face": 3.99}, "starts_on_the_coarser_mesh": [{"start": "one of the search's", "ended": "as the one given"}], "structure": {"cell_ang": [[6.303, 0.0, 0.0], [0.0, 6.303, 0.0], [0.0, 0.0, 26.7]], "atoms_ang": ["Mo 1.746 -1.402 6.362", "Mo 3.138 -3.165 7.797", "Mo 4.729 -4.727 9.406", "Mo 6.299 -6.307 10.971", "Mo 7.879 -7.879 12.553", "Mo 9.454 -9.454 14.128", "Mo 11.028 -11.028 15.718", "Mo 12.606 -12.605 17.253", "Mo 14.172 -14.167 18.889", "Mo 1.400 1.400 6.361", "Mo 3.159 0.007 7.798", "Mo 4.724 -1.579 9.407", "Mo 6.301 -3.154 10.964", "Mo 7.879 -4.727 12.553", "Mo 9.454 -6.303 14.128", "Mo 11.029 -7.880 15.718", "Mo 12.608 -9.452 17.248", "Mo 14.171 -11.041 18.894", "Mo 15.763 -12.593 20.220", "Mo 4.552 -1.752 6.366", "Mo 6.310 -3.144 7.798", "Mo 7.874 -4.731 9.405", "Mo 9.452 -6.304 10.964", "Mo 11.030 -7.879 12.553", "Mo 12.606 -9.454 14.128", "Mo 14.187 -11.025 15.720", "Mo 15.759 -12.604 17.248", "Mo 17.345 -14.169 18.890", "Mo 18.921 -15.751 20.220", "Mo 4.901 1.746 6.362", "Mo 6.293 -0.010 7.801", "Mo 7.879 -1.574 9.406", "Mo 9.452 -3.154 10.959", "Mo 11.030 -4.727 12.553", "Mo 12.606 -6.303 14.128", "Mo 14.183 -7.880 15.718", "Mo 15.759 -9.453 17.310", "Mo 17.348 -11.039 18.889", "Mo 18.896 -12.618 20.236", "Mg 15.763 -15.752 20.745"]}}, "clean_slab_r2SCAN": {"work_function_eV": 3.97, "largest_move_from_the_crystal's_sites_ang": 0.27, "gain_over_the_plane's_own_cell_by_reconstructing_J_per_m2": 0.15}, "rigid_opening_with_guests_r2SCAN": {"columns": ["opening_ang", "energy_J_per_m2", "traction_GPa", "largest_moment_muB"], "rows": ["0 | 0.0 | 0.36 | –", "0.25 | 0.402 | 27.5 | –", "0.45 | 1.058 | 36.5 | –", "0.61 | 1.661 | 38.2 | –", "0.65 | 1.814 | 38.2 | –", "0.9 | 2.739 | 35.1 | –", "1.4 | 4.219 | 24.2 | –", "2.2 | 5.548 | 10.9 | 1.0", "apart | 6.607 | – | 1.11"]}, "rigid_opening_clean_r2SCAN": {"columns": ["opening_ang", "energy_J_per_m2", "traction_GPa", "largest_moment_muB"], "rows": ["0 | 0.0 | -0.46 | –", "0.25 | 0.418 | 31.0 | –", "0.45 | 1.153 | 40.9 | –", "0.65 | 2.0 | 42.9 | –", "0.9 | 3.052 | 40.6 | –", "1.4 | 4.792 | 29.3 | –", "2.2 | 6.391 | 12.4 | 0.62", "apart | 7.573 | – | 0.74"]}, "notes_on_the_results": {"doubts": ["From either of two starts, a single point for PBEsol's value kept under half the moments of the state that it repeats, so it may be another magnetic state's.", "From either of two starts, a single point for RPBE's value kept under half the moments of the state that it repeats, so it may be another magnetic state's.", "r²SCAN gave the host's atoms at the faces moments of up to 1.11 μB, though the crystal isn't a magnet. It tends to overstate metals' magnetism."]}, "run_times": ["r²SCAN relaxation of the crystal, in VASP (1 atoms): 178 s on 16 vCPUs (AMD EPYC).", "a search of cuts and their faces on the learned potential PET-MAD (10 atoms): 68 s on 16 vCPUs (Intel Xeon).", "r²SCAN relaxation of a slab, in VASP (10 atoms): 504 s on 16 vCPUs (AMD EPYC).", "r²SCAN trial of moments, in VASP (10 atoms): 2,384 s on 16 vCPUs (AMD EPYC).", "r²SCAN relaxation of a slab, from a shake, in VASP (10 atoms): 1,091 s on 16 vCPUs (AMD EPYC).", "a search of faces in a wider cell on the learned potential PET-MAD (40 atoms): 252 s on 16 vCPUs (Intel Xeon).", "r²SCAN relaxation of a slab, in VASP, 3 runs (40 atoms): 1,081 to 4,890 s each on 32 vCPUs (AMD EPYC).", "r²SCAN trial of moments, in VASP (40 atoms): 6,161 s on 32 vCPUs (AMD EPYC).", "r²SCAN relaxation of a slab, from a shake, in VASP (40 atoms): 6,433 s on 32 vCPUs (AMD EPYC).", "a search of a guest's sites on the learned potential PET-MAD (40 atoms): 84 s on 16 vCPUs (AMD EPYC).", "r²SCAN single point of the closed cell, in VASP, 3 runs (40 atoms): 1,000 to 1,833 s each on 32 vCPUs (AMD EPYC).", "r²SCAN single point of a slab, in VASP, 4 runs (40 atoms): 3,921 to 7,025 s each on 32 vCPUs (AMD EPYC, Intel Xeon).", "r²SCAN single point of a partly opened cut, in VASP, 13 runs (40 atoms): 1,356 to 6,547 s each on 32 vCPUs (AMD EPYC, Intel Xeon).", "PBEsol relaxation of the crystal, in VASP (1 atoms): 78 s on 16 vCPUs (AMD EPYC).", "PBEsol single point of the closed cell, in VASP, 2 runs (40 atoms): 829 to 855 s each on 32 vCPUs (Intel Xeon).", "PBEsol single point of a slab, in VASP, 6 runs (40 atoms): 1,994 to 4,563 s each on 32 vCPUs (AMD EPYC).", "PBEsol single point of a partly opened cut, in VASP, 2 runs (40 atoms): 907 to 1,172 s each on 32 vCPUs (Intel Xeon).", "RPBE relaxation of the crystal, in VASP (1 atoms): 36 s on 16 vCPUs (AMD EPYC).", "RPBE single point of the closed cell, in VASP, 2 runs (40 atoms): 818 to 942 s each on 32 vCPUs (Intel Xeon).", "RPBE single point of a slab, in VASP, 6 runs (40 atoms): 1,734 to 5,102 s each on 32 vCPUs (AMD EPYC, Intel Xeon).", "RPBE single point of a partly opened cut, in VASP, 2 runs (40 atoms): 847 to 1,069 s each on 32 vCPUs (AMD EPYC).", "r²SCAN+rVV10 single point of the closed cell, in VASP, 2 runs (40 atoms): 1,124 to 1,224 s each on 32 vCPUs (AMD EPYC, Intel Xeon).", "r²SCAN+rVV10 single point of a slab, in VASP, 4 runs (40 atoms): 1,966 to 5,084 s each on 32 vCPUs (AMD EPYC).", "r²SCAN+rVV10 single point of a partly opened cut, in VASP, 2 runs (40 atoms): 1,623 to 1,701 s each on 32 vCPUs (AMD EPYC).", "r²SCAN relaxation of the crystal with its guest, in VASP (40 atoms): 1,902 s on 32 vCPUs (AMD EPYC)."]}